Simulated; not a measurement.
{"formula": "La2Sc2Si2N", "space_group": "I4/mmm", "property": "plasma frequency and Fermi velocity", "method": {"name": "r²SCAN", "program": "The DFT code and BoltzTraP2 26.3.1", "known_error": "In our tests on 28 metals, its plasma frequencies missed the measured ones by 13% in the median and were mostly too high, most of all in the magnets Fe and FeSn, at 1.7 and 2.6 times the measured."}, "notes": ["BoltzTraP2 interpolated the bands from 180 irreducible k-points. The sums over the Fermi surface are at 300 K, without spin–orbit coupling. The plasma frequency is Drude's, unscreened. All electrons are taken to have one mean free path λ, which isn't calculated. Correlations that make electrons heavier are left out.", "These are the figures of the magnetic order that is given, and can change much with that order."], "values": {"plasma_frequency_eV": 1.85, "rms_fermi_velocity_1e5_m_per_s": 3.12, "resistivity_times_mean_free_path_1e-16_ohm_m2": 46.8, "lowest_plasma_frequency_eV": 0.86, "highest_plasma_frequency_eV": 2.18, "resistivity_times_mean_free_path_along_best_axis_1e-16_ohm_m2": 33.9, "resistivity_times_mean_free_path_along_worst_axis_1e-16_ohm_m2": 194}, "structure": {"cell": {"a": 4.375, "c": 16.041}, "sites": [["La", "4e", 0, 0, 0.168], ["Sc", "4c", 0, 0.5, 0], ["Si", "4e", 0, 0, 0.3773], ["N", "2a", 0, 0, 0]], "relaxed_in": "r²SCAN", "starting_structure": "a guess, made by putting other elements into another crystal's structure, and relaxing or resizing it with learned potentials"}, "ground_state": {"method": "r²SCAN", "program": "dft", "energy_above_hull_meV_per_atom": 0, "magnetic_order": "antiferromagnetic", "kind_of_order_is_decided_in_this_method": false}, "notes_on_the_results": {"notes": ["The plasma frequency is 2.18 eV in the ab plane and 0.86 along c, with a root mean square of 1.85. On their own k-mesh, these sums have 0.30 states per eV and atom at the Fermi level.", "The resistivity times λ is 33.9 × 10⁻¹⁶ Ω m² in the ab plane and 194 along c, with a harmonic mean of 46.8.", "The remaining notes are on the crystal's structure and ground state.", "The magnetic order is undecided, since the lowest states are too close to rank with confidence. Each spin is spread over several atoms or lies between them. The spin density's absolute value adds up to 0.95 μB per formula unit, and the moments within atomic spheres, without their signs, to 0.21. The state that counts as parallel spins has a net moment of 0.91 μB per formula unit. DFT often gives a metal weak moments that the real one lacks, so this one's may not be real."]}, "run_times": {"this_property": ["r²SCAN single point with band energies, 3 runs (14 atoms, 288 k-points, spin-polarised): from 63 s (bands at 40 k-points) to 5.6 min (bands at 180 k-points) on 4 vCPUs (Intel Xeon), summing to 8.6 min.", "r²SCAN single point with band energies, 2 runs (14 atoms, 288 k-points, bands at 320 k-points, spin-polarised): 83 s to 2.5 min each on 16 vCPUs (Intel Xeon).", "BoltzTraP2, band interpolation and Boltzmann transport, 3 runs (14 atoms, 20 bands): from 4 s (40 irreducible k-points) to 5 s (180 irreducible k-points) on 4 vCPUs (Intel Xeon), summing to 13 s.", "Together these used 96 vCPU-minutes."]}}